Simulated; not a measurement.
{"material": "Pnma BaCu₂S₂(100) on C2/m As₂Te₃(100)", "family": "junctions of semiconductors and insulators", "design": {"substrate": "As2Te3", "film": "BaCu2S2", "fit": 1}, "method": "One abrupt interface between two stoichiometric slabs in vacuum, at 0 K, with the film strained to the substrate. Indices are on the axes of each space group's standard setting. Each crystal was relaxed beforehand in r²SCAN+rVV10 in VASP. The learned potential PET-MAD ranked its faces and endings, and with D3 chose the arrangement, and but for magnetic metals and some other magnets set the film's thinning and inner displacements and each slab's far face, which DFT holds as they are. r²SCAN+rVV10 in our DFT code (PAW, 480 eV, dipole correction) relaxed up to 6 Å on each side of the interface, and the same atoms of each slab alone, for up to three pairs of endings. The values are those of the pair with the highest work of separation less the cost of its two cuts, which is the potential's less what the bare slabs gain in DFT. Band edges are those of the unstrained bulk crystals in HSE06, plus any spin–orbit shift from r²SCAN in VASP, lined up by the atoms' potentials in each slab's middle, and followed to the interface along any field there.", "check_against_measurements": {"summary": "The valence offsets were compared with published measurements on 103 pairs, whatever face was measured, and the conduction offsets on 40, many of them derived from measured gaps. They were 0.91 and 0.93 eV off (root mean square). Half of the valence offsets were within 0.38 eV, but 19 missed by over 1 eV, and the worst by 3.9 eV. Sorted afterwards, those with a face that is said to be made neutral by a partly filled plane, or with a warning of a field, did no better than predicting no change, and those with a gap of over 6 eV were about 1.2 eV off. The work and the dipole are unchecked. About a fifth of the library was added after this comparison: most of its magnets, ordered alloys and semimetals, every crystal of over 24 atoms, and those with Pr, Nd or a noble gas.", "properties": {"valence offset": {"bar": "missed, with a mean error in a change of 0.92 eV, against a bar of 0.35 and 1.76 for predicting no change", "least_change_taken_as_resolved": "0.95 eV"}, "conduction offset": {"bar": "missed, with a mean error in a change of 0.70 eV, against a bar of 0.35 and 1.42 for predicting no change", "least_change_taken_as_resolved": "0.95 eV"}}}, "known_limit": "Our DFT code often warns that a k-mesh, which is shifted off Γ, lacks the crystal's symmetry. For 107 bulk crystals with that warning, the HSE06 gaps were within 0.1 eV of VASP's. Its effect on the slabs is untested.", "warnings": ["Spin–orbit coupling may close or invert As₂Te₃'s gap, which these edges don't allow for, so they may be out by a few tenths of an eV.", "Nothing tests how far the two crystals would react in time, or whether this interface could be grown. Other faces, endings or oxygen contents can give very different values."], "caution": "Some of these results are doubtful; see the notes after them.", "substrate": {"formula": "As2Te3", "space_group": "C2/m", "lattice_lengths_A": [14.653, 4.022, 10.022], "face": "(100)", "cells_in_the_ending": 1, "outer_planes_before_relaxing": "Te, AsTe at 1.3 Å, AsTe at 2.6 Å", "on_the_relaxed_bare_face": "each element's outermost atom lies at a depth of 0.0 Å for Te and 1.2 Å for As", "hse06_gap_eV": 0.67, "r2scan_rvv10_gap_without_spin_orbit_coupling_eV": 0.57, "spin_orbit_coupling_included": true, "bare_ionisation_energy_eV": 4.88, "bare_electron_affinity_eV": 4.21}, "film": {"formula": "BaCu2S2", "space_group": "Pnma", "lattice_lengths_A": [9.189, 4.003, 10.32], "face": "(100)", "cells_in_the_ending": 1, "outer_planes_before_relaxing": "Cu₂, S at 0.6 Å, S at 0.9 Å, Cu₂ at 1.4 Å", "on_the_relaxed_bare_face": "each element's outermost atom lies at a depth of 0.0 Å for Cu, 0.3 Å for S and 3.0 Å for Ba", "note": "The lattice lengths are the unstrained crystal's, and the bare levels the strained film's.", "hse06_gap_eV": 2.03, "r2scan_rvv10_gap_without_spin_orbit_coupling_eV": 1.29, "spin_orbit_coupling_included": true, "bare_ionisation_energy_eV": 5.26, "bare_electron_affinity_eV": 3.22}, "fit": "1 cell of BaCu₂S₂(100) on 1 of As₂Te₃(100), with [010] along [010], in 40.3 Å² and 90 atoms; the film is strained by +0.5% and −2.9% in the plane and +1.5% along its normal", "values": {"valence_offset_eV": 0.06, "conduction_offset_eV": 1.43, "work_of_separation_J_per_m2": 0.84, "shortest_distance_across_A": 2.64, "interface_dipole_eV": 0.44, "alignment": "between types I and II, as the two valence edges are nearly level"}, "standard_errors": {"valence_offset_eV": 0.2, "conduction_offset_eV": 0.2, "interface_dipole_eV": 0.2}, "definitions": {"valence_offset_eV": "The film's valence edge less the substrate's.", "conduction_offset_eV": "The film's conduction edge less the substrate's.", "work_of_separation_J_per_m2": "The energy to part the interface into two relaxed slabs, with the film still strained.", "shortest_distance_across_A": "The shortest distance between an atom of the substrate and one of the film.", "interface_dipole_eV": "How far joining raises the film's levels against the substrate's, from where a common vacuum level puts them.", "standard_errors": "Rough allowances for tied endings, a field in a slab, charge in r²SCAN's bands or a semimetal's gap on the k-mesh. They aren't statistical, and leave out the method's own error."}, "search": ["the learned potential PET-MAD, with D3's dispersion, relaxed 48 placings of 3 pairs of endings, and has a work of separation of 0.98 J/m² for this one", "As₂Te₃ ends, before relaxing and in one cell of its face, in Te, AsTe at 1.3 Å, AsTe at 2.6 Å", "BaCu₂S₂ ends, before relaxing and in one cell of its face, in Cu₂, S at 0.6 Å, S at 0.9 Å, Cu₂ at 1.4 Å"], "other_endings": ["in the same DFT with BaCu₂S₂ ending in Ba, S at 0.8 Å, Cu₂ at 1.6 Å, S at 2.0 Å (the cut goes through a plane of Ba₂, and leaves it partly filled, with Ba), which ranks 0.15 J/m² behind: valence offset +0.17 eV, conduction offset +1.54 eV, dipole −1.87 eV and work of separation 0.71 J/m², with a bare ionisation energy of 2.83 eV for BaCu₂S₂ and Cu–Te nearest across (its joined cell's furthest atom, of Cu, moved 0.92 Å; less sure, for charge in r²SCAN's own bands)", "in the same DFT with BaCu₂S₂ ending in S, Ba₂ at 0.9 Å, S at 1.7 Å, Cu₂ at 2.5 Å, which ranks 0.26 J/m² behind: valence offset +0.44 eV, conduction offset +1.81 eV, dipole −0.60 eV and work of separation 0.57 J/m², with a bare ionisation energy of 3.83 eV for BaCu₂S₂ and Ba–As nearest across (its joined cell's furthest atom, of As, moved 0.31 Å; less sure, for a field in a slab and charge in r²SCAN's own bands)"], "bonding": "shortest distance across 2.64 Å (Cu–Te, the film's atom first); contacts within 1.17 times their covalent radii and 0.7 Å of both atoms' shortest: Cu–Te 9.9 per nm² at 2.64–2.78 Å", "structure": {"cell_A": [[4.022, 0.0, 0.0], [0.0, 10.022, 0.0], [0.0, 0.0, 67.2]], "symbols": "Te As Te As Te Te As Te As Te Te As Te As Te Te As Te As Te Te As Te As Te Te As Te As Te Te As Te As Te Te As Te As Te S Ba Ba S Cu Cu S S Cu Cu S Ba Ba S Cu Cu S S Cu Cu S Ba Ba S Cu Cu S S Cu Cu S Ba Ba S Cu Cu S S Cu Cu S Ba Ba S Cu Cu S S Cu Cu", "substrate_atoms": 40, "positions_from_the_learned_potential_A": [[2.01, 5.13, 7.69], [4.02, 6.5, 8.89], [4.01, 1.83, 9.1], [2.0, 3.48, 10.23], [2.0, 8.78, 10.54], [4.02, 5.36, 11.25], [4.01, 0.61, 11.56], [2.0, 2.27, 12.68], [2.01, 7.55, 12.86], [0.0, 8.96, 14.07], [4.02, 4.61, 15.06], [2.01, 6.02, 16.26], [2.01, 1.3, 16.44], [4.02, 2.95, 17.55], [4.02, 8.18, 17.82], [2.01, 4.8, 18.61], [2.01, 0.01, 18.88], [4.02, 1.66, 19.99], [4.02, 6.96, 20.16], [2.01, 8.37, 21.37], [2.01, 4.02, 22.36], [0.0, 5.43, 23.57], [4.02, 0.71, 23.74], [2.01, 2.36, 24.85], [2.01, 7.59, 25.12], [4.02, 4.21, 25.91], [0.0, 9.44, 26.18], [2.01, 1.07, 27.29], [2.01, 6.37, 27.46], [0.0, 7.78, 28.67], [4.02, 3.43, 29.66], [2.01, 4.78, 30.85], [2.01, 0.1, 31.09], [4.02, 1.66, 32.24], [4.01, 6.98, 32.44], [2.01, 3.63, 33.29], [2.0, 8.75, 33.58], [4.02, 0.49, 34.66], [3.99, 5.43, 34.57], [2.01, 6.96, 35.92], [2.0, 1.0, 59.51], [4.01, 2.99, 58.74], [2.01, 8.23, 58.5], [4.02, 6.0, 57.88], [1.99, 0.96, 57.18], [2.01, 5.24, 56.92], [4.02, 9.71, 56.5], [2.01, 3.06, 56.13], [4.02, 7.46, 55.86], [4.02, 1.85, 55.55], [2.01, 6.77, 54.91], [4.02, 4.64, 54.09], [2.01, 9.65, 53.99], [4.02, 1.76, 53.16], [2.01, 6.86, 52.49], [2.01, 2.52, 52.22], [0.0, 8.03, 51.93], [2.01, 4.71, 51.49], [4.02, 0.19, 51.2], [4.02, 5.89, 50.92], [2.01, 0.95, 50.26], [0.0, 3.09, 49.44], [2.01, 8.1, 49.32], [4.02, 5.97, 48.49], [2.01, 0.88, 47.83], [2.01, 5.2, 47.55], [4.02, 9.72, 47.27], [2.01, 3.02, 46.83], [4.02, 7.54, 46.54], [0.0, 1.84, 46.27], [2.01, 6.77, 45.6], [4.02, 4.64, 44.77], [2.01, 9.65, 44.67], [4.02, 1.76, 43.83], [2.01, 6.86, 43.17], [2.01, 2.52, 42.89], [0.0, 8.03, 42.6], [2.01, 4.71, 42.17], [0.0, 0.2, 41.94], [4.02, 5.78, 41.53], [2.01, 0.98, 41.11], [0.0, 2.88, 39.87], [2.0, 8.19, 40.05], [4.02, 5.89, 39.12], [2.02, 0.75, 37.73], [2.01, 5.24, 38.12], [0.0, 9.74, 38.1], [2.0, 3.06, 37.26], [4.01, 7.57, 37.54], [4.01, 2.38, 36.5]], "relaxed_positions_A": [[2.01, 5.13, 7.69], [4.02, 6.5, 8.89], [4.01, 1.83, 9.1], [2.0, 3.48, 10.23], [2.0, 8.78, 10.54], [4.02, 5.36, 11.25], [4.01, 0.61, 11.56], [2.0, 2.27, 12.68], [2.01, 7.55, 12.86], [0.0, 8.96, 14.07], [4.02, 4.61, 15.06], [2.01, 6.02, 16.26], [2.01, 1.3, 16.44], [4.02, 2.95, 17.55], [4.02, 8.18, 17.82], [2.01, 4.8, 18.61], [2.01, 0.01, 18.88], [4.02, 1.66, 19.99], [4.02, 6.96, 20.16], [2.01, 8.37, 21.37], [2.01, 4.02, 22.36], [0.0, 5.43, 23.57], [4.02, 0.71, 23.74], [2.01, 2.36, 24.85], [2.01, 7.59, 25.12], [4.02, 4.21, 25.91], [0.0, 9.44, 26.18], [2.01, 1.07, 27.29], [2.01, 6.37, 27.46], [0.0, 7.78, 28.67], [4.02, 3.43, 29.66], [2.01, 4.8, 30.87], [2.01, 0.09, 31.09], [4.02, 1.66, 32.21], [4.02, 6.99, 32.44], [2.01, 3.62, 33.25], [2.01, 8.76, 33.59], [4.02, 0.5, 34.67], [4.01, 5.45, 34.58], [2.01, 6.98, 35.92], [2.0, 0.97, 59.53], [4.01, 2.97, 58.77], [2.01, 8.2, 58.52], [4.02, 5.97, 57.91], [1.99, 0.93, 57.2], [2.0, 5.21, 56.94], [4.02, 9.68, 56.52], [2.01, 3.03, 56.15], [4.02, 7.43, 55.88], [4.02, 1.83, 55.57], [2.01, 6.74, 54.93], [4.02, 4.61, 54.11], [2.01, 9.62, 54.01], [4.02, 1.73, 53.18], [2.01, 6.83, 52.52], [2.01, 2.49, 52.24], [0.0, 8.0, 51.95], [2.01, 4.68, 51.52], [4.02, 0.16, 51.23], [4.02, 5.86, 50.95], [2.01, 0.93, 50.29], [-0.0, 3.06, 49.46], [2.01, 8.07, 49.34], [4.02, 5.94, 48.52], [2.01, 0.85, 47.85], [2.01, 5.18, 47.58], [4.02, 9.7, 47.29], [2.01, 2.99, 46.85], [4.02, 7.51, 46.57], [-0.0, 1.82, 46.29], [2.01, 6.75, 45.62], [4.02, 4.61, 44.79], [2.01, 9.62, 44.69], [4.02, 1.73, 43.86], [2.01, 6.83, 43.19], [2.01, 2.49, 42.91], [0.0, 8.0, 42.63], [2.01, 4.68, 42.19], [-0.0, 0.2, 41.98], [4.02, 5.79, 41.59], [2.01, 0.95, 41.1], [-0.0, 2.87, 39.92], [2.01, 8.18, 40.1], [4.02, 5.85, 39.16], [2.01, 0.74, 37.74], [2.01, 5.26, 38.11], [0.0, 9.7, 38.04], [2.01, 3.06, 37.26], [4.02, 7.5, 37.58], [4.02, 2.37, 36.53]], "largest_force_eV_per_A": 0.013}, "notes_on_the_results": {"warnings": ["In r²SCAN's narrower gaps the two crystals' bands overlap, so charge that passes between them may make the offsets too small."]}, "run_times": ["structure search with the learned potential PET-MAD and D3 (90 atoms): 258 s on 16 vCPUs (AMD EPYC).", "r²SCAN+rVV10 potentials and edges of a bulk crystal in our DFT code, 2 runs (10 to 20 atoms): 6 to 8 s each on 16 vCPUs (AMD EPYC).", "HSE06 band edges of a bulk crystal in our DFT code (10 atoms): 19 s on 16 vCPUs (AMD EPYC).", "HSE06 band edges of a bulk crystal in our DFT code (20 atoms): 9 s on 60 vCPUs (AMD EPYC).", "r²SCAN+rVV10 relaxation of a slab in our DFT code, 7 runs (40 to 90 atoms): 39 to 694 s each on 16 vCPUs (AMD EPYC, Intel Xeon).", "r²SCAN+rVV10 single point of a slab in our DFT code, 7 runs (40 to 90 atoms): 38 to 208 s each on 16 vCPUs (Intel Xeon)."]}